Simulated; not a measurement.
{"formula": "Zr5Ti5Sn6", "space_group": "Amm2", "property": "orbital make-up of the electronic states", "method": {"name": "r²SCAN, with Löwdin's projections of the states", "program": "our DFT code", "known_error": "In our tests on 61 crystals, our DFT code and VASP agreed within 0.05 eV on a centre and 1 point on a share nine times in ten, but another choice of orbitals often changes a share by 10 to 60% of itself, and typically moves a centre by 0.1 eV, or by 0.3 for an early metal's d and 0.7 for a metal's p."}, "notes": ["Our DFT code projects the states on free atoms' orbitals, made orthogonal by Löwdin's method, and our own script averages over energy, so counts and shares are approximate.", "A shell's centre is the mean energy of the middle 80% of its filled states, over all its element's atoms, and its marks are the means around their 10% and 90% points. Its count includes its share of the bonds, so a formally empty shell has one too.", "Energies are from the Fermi level, and states are counted down to −17 eV. A shell may have gaps between its marks, so its centre is a mean and needn't be a level. Weight in a distant band can pull a mark far out, and the centre too.", "Densities of states are of both spins, and are converged to about 5%, except beside narrow peaks and in dips. Those at the Fermi level are averaged over about 0.1 eV, so beside a steep edge they take in its tail.", "The rest of the states lies in shells that aren't named, such as most elements' outer s, or in no orbital, as between the atoms. Most metals' empty p shells aren't projected on, so their neighbours' counts and shares take in part of that weight.", "These states are calculated without spin–orbit coupling, which would split Sn 5p."], "structure": {"cell": {"a": 5.566, "b": 14.182, "c": 8.366}, "sites": [["Zr", "2a", 0, 0, 0], ["Zr", "4d", 0, 0.1183, 0.3661], ["Zr", "4e", 0.5, 0.1198, 0.1298], ["Ti", "2b", 0.5, 0, 0.5048], ["Ti", "8f", 0.2503, 0.168, 0.7511], ["Sn", "2a", 0, 0, 0.6465], ["Sn", "2b", 0.5, 0, 0.8469], ["Sn", "4d", 0, 0.2013, 0.0485], ["Sn", "4e", 0.5, 0.1956, 0.4518]], "relaxed_in": "r²SCAN", "starting_structure": "a guess, made by putting other elements into another crystal's structure, and relaxing or resizing it with learned potentials"}, "values": {"filled_shells": {"Zr 4d": {"electrons_per_atom": 3.1, "centre_eV": -1.74, "lower_mark_eV": -4.9, "upper_mark_eV": -0.5}, "Ti 3d": {"electrons_per_atom": 2.9, "centre_eV": -1.32, "lower_mark_eV": -4.0, "upper_mark_eV": -0.3}, "Sn 5s": {"electrons_per_atom": 1.3, "centre_eV": -8.06, "lower_mark_eV": -9.5, "upper_mark_eV": -5.0}, "Sn 5p": {"electrons_per_atom": 3.1, "centre_eV": -2.89, "lower_mark_eV": -5.3, "upper_mark_eV": -1.3}}, "states_at_the_fermi_level_per_eV_per_atom": 0.6, "mean_states_per_eV_per_atom_in_ranges_from_the_fermi_level": {"−1.5 to 0 eV": 0.9, "−0.3 to 0 eV": 0.58, "0 to 0.3 eV": 0.73, "0 to 1.5 eV": 0.85}, "shares_at_the_fermi_level_percent": {"Ti 3d": 57, "Zr 4d": 33, "Sn 5p": 4, "the rest": 5}, "states_at_the_fermi_level_per_eV_per_atom_of_its_element": {"Zr 4d": 0.63, "Ti 3d": 1.09, "Sn 5s": 0.004, "Sn 5p": 0.066}}, "ground_state": {"method": "r²SCAN", "program": "our DFT code", "energy_above_hull_meV_per_atom": 4, "magnetic_order": "none"}, "notes_on_the_results": {"notes": ["Within 1.5 eV of the Fermi level the density of states, per eV and atom and averaged over about 0.1 eV, is highest (1.35) at −1.40 eV. It stays above half of that from −1.83 to −0.38 eV, which reaches beyond those 1.5 eV. Within 1.5 eV of the Fermi level it is lowest (0.55) at −0.15 eV."]}, "run_times": {"this_property": ["Our DFT code, r²SCAN single point with density of states (16 atoms, 175 k-points, 972-point k-mesh for the density of states): 1.7 min on 16 vCPUs (AMD EPYC)."]}}